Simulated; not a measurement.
{"series": "Adsorption of the compounds MF6 on bare wurtzite ZnO(10-10)", "what_changes": "the central atom M", "about": "These values are gathered from the members' own records, and the series may have further members that aren't given here. A pair of members is compared in the methods that have both. The methods disagree on it if two put it in opposite orders, each by more than any stated margin, and it's otherwise too close to tell if one is within that margin. Signs are counted likewise. A percentage is null where the mean size is within the margin. Agreement between methods doesn't show that they're right.", "quantities": [{"quantity": "adsorption energy, in eV", "methods_and_checks": ["Plane-wave PAW DFT, with one adsorbate in a periodic slab's cell. A learned potential proposed the poses, r²SCAN+rVV10 relaxed the best, and the other functionals took its lowest structure, which they relaxed again on metals and left as it was elsewhere, so another form may be lower in them. Each value is for the lowest structure found in which the adsorbate stays whole, counted from the clean slab and the free adsorbate, and is negative for binding. A member that reacted in every start, or in effect in its lowest structure, is missing. Reactions weren't searched for and no barrier was calculated, so a member with no remark on a lower product may be only metastable too. Members can also differ in their cell, as each one's coverage shows, and unlike surfaces in their slab's thickness and in how fully they're ended."], "members": [{"member": "SF6", "note": "0.7 per nm²; F partly bonded to the surface's Zn at 2.46 Å; its class is unchecked against measurements", "r²SCAN+rVV10": -0.39, "rev-vdW-DF2": -0.22, "RPBE-D3": -0.22, "HSE06-D3": -0.3, "ωB97M-V": -0.34}, {"member": "MoF6", "note": "0.7 per nm²; Mo bonded to the surface's O at 1.80 Å, with 1 Zn–O bond of the slab opened; the search also met a lower product of a reaction, at -2.94 eV in r²SCAN+rVV10; its class is unchecked against measurements", "r²SCAN+rVV10": -2.34, "rev-vdW-DF2": -1.72, "RPBE-D3": -1.79, "HSE06-D3": -2.17, "ωB97M-V": -2.38}, {"member": "WF6", "note": "0.7 per nm²; W bonded to the surface's O at 1.83 Å, with 1 Zn–O bond of the slab opened; its class is unchecked against measurements", "r²SCAN+rVV10": -2.15, "rev-vdW-DF2": -1.55, "RPBE-D3": -1.39, "HSE06-D3": -2.07, "ωB97M-V": -2.26}], "agreement": {"margin": 0.05, "all methods": {"on_each_member's_sign": {"agree": 3, "disagree": 0}, "on_each_pair's_order": {"agree": 3, "disagree": 0}}, "rev-vdW-DF2 against r²SCAN+rVV10": {"on_each_member's_sign": {"agree": 3, "disagree": 0}, "on_each_pair's_order": {"agree": 3, "disagree": 0}, "mean_difference": 0.463, "mean_absolute_difference_as_percent_of_the_mean_size": 28.5, "mean_absolute_difference_in_changes_between_members_as_percent_of_their_mean_size": 23.1}, "RPBE-D3 against r²SCAN+rVV10": {"on_each_member's_sign": {"agree": 3, "disagree": 0}, "on_each_pair's_order": {"agree": 3, "disagree": 0}, "mean_difference": 0.493, "mean_absolute_difference_as_percent_of_the_mean_size": 30.3, "mean_absolute_difference_in_changes_between_members_as_percent_of_their_mean_size": 30.3}, "HSE06-D3 against r²SCAN+rVV10": {"on_each_member's_sign": {"agree": 3, "disagree": 0}, "on_each_pair's_order": {"agree": 3, "disagree": 0}, "mean_difference": 0.113, "mean_absolute_difference_as_percent_of_the_mean_size": 7.0, "mean_absolute_difference_in_changes_between_members_as_percent_of_their_mean_size": 4.6}, "ωB97M-V against r²SCAN+rVV10": {"on_each_member's_sign": {"agree": 3, "disagree": 0}, "on_each_pair's_order": {"agree": 3, "disagree": 0}, "mean_difference": -0.0333, "mean_absolute_difference_as_percent_of_the_mean_size": 4.1, "mean_absolute_difference_in_changes_between_members_as_percent_of_their_mean_size": 8.2}}}]}